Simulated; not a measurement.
{"series": "Single impacts of Ne on bare monoclinic HfO₂(-111), along the normal, aimed at a point 0.1 Å from the highest Hf atom", "what_changes": "the impact's energy", "about": "These values are gathered from the members' own records, and the series may have further members that aren't given here. A pair of members is compared in the methods that have both. The methods disagree on it if two put it in opposite orders, each by more than any stated margin, and it's otherwise too close to tell if one is within that margin. Signs are counted likewise. A percentage is null where the mean size is within the margin. Agreement between methods doesn't show that they're right.", "quantities": [{"quantity": "the share of its energy that the projectile takes away, in %", "methods_and_checks": ["Each value is from one trajectory of a neutral atom into a slab at rest, by Born–Oppenheimer dynamics in VASP in the functional that is named. It hasn't been checked against measurements. The periodic cells are small, which can change what leaves and the damage. Such cells were tested against much larger ones with Ar, on a learned potential. Where either cell lost an atom off its top, both lost as many in about 70%. The counts of broken bonds differed by 28% of their mean. Bonds are judged by distance."], "members": [{"member": "25 eV", "note": "In r²SCAN: The Ne is reflected, and keeps 16.27 eV (65.1% of its energy). Nothing else leaves within 137 fs. No bond is left broken or new.", "r²SCAN": 65.1}, {"member": "50 eV", "note": "In r²SCAN: The Ne is reflected, and keeps 32.31 eV (64.6% of its energy). Nothing else leaves within 527 fs. No bond is left broken or new. Its own record lists a doubt.", "r²SCAN": 64.6}]}, {"quantity": "the projectile's greatest depth beneath the host's highest atom, in Å", "methods_and_checks": ["Each value is from one trajectory of a neutral atom into a slab at rest, by Born–Oppenheimer dynamics in VASP in the functional that is named. It hasn't been checked against measurements."], "members": [{"member": "25 eV", "r²SCAN": -0.38}, {"member": "50 eV", "note": "Its own record lists a doubt.", "r²SCAN": -0.22}]}, {"quantity": "the greatest kinetic energy of any of the slab's atoms, in eV", "methods_and_checks": ["Each value is from one trajectory of a neutral atom into a slab at rest, by Born–Oppenheimer dynamics in VASP in the functional that is named. It hasn't been checked against measurements."], "members": [{"member": "25 eV", "r²SCAN": 7.65}, {"member": "50 eV", "note": "Its own record lists a doubt.", "r²SCAN": 16.45}]}, {"quantity": "the potential energy at the step with the greatest force on the projectile, in eV", "methods_and_checks": ["Single points in VASP on structures from one r²SCAN trajectory for each member, counted from the slab at rest and the projectile far away. All the methods share those structures, and what an impact leaves is partly chance, so their agreement doesn't make a jump between members a trend. No such energy has been checked against a measurement."], "members": [{"member": "25 eV", "r²SCAN": 22.28, "r²SCAN+rVV10": 22.18, "PBEsol": 21.84, "RPBE": 23.13}, {"member": "50 eV", "note": "Its own record lists a doubt.", "r²SCAN": 45.12, "r²SCAN+rVV10": 45.01, "PBEsol": 44.39, "RPBE": 45.98}], "agreement": {"margin": 0.2, "all methods": {"on_each_member's_sign": {"agree": 2, "disagree": 0}, "on_each_pair's_order": {"agree": 1, "disagree": 0}}, "r²SCAN+rVV10 against r²SCAN": {"on_each_member's_sign": {"agree": 2, "disagree": 0}, "on_each_pair's_order": {"agree": 1, "disagree": 0}, "mean_difference": -0.105, "mean_absolute_difference_as_percent_of_the_mean_size": 0.3, "mean_absolute_difference_in_changes_between_members_as_percent_of_their_mean_size": 0.0}, "PBEsol against r²SCAN": {"on_each_member's_sign": {"agree": 2, "disagree": 0}, "on_each_pair's_order": {"agree": 1, "disagree": 0}, "mean_difference": -0.585, "mean_absolute_difference_as_percent_of_the_mean_size": 1.7, "mean_absolute_difference_in_changes_between_members_as_percent_of_their_mean_size": 1.3}, "RPBE against r²SCAN": {"on_each_member's_sign": {"agree": 2, "disagree": 0}, "on_each_pair's_order": {"agree": 1, "disagree": 0}, "mean_difference": 0.855, "mean_absolute_difference_as_percent_of_the_mean_size": 2.5, "mean_absolute_difference_in_changes_between_members_as_percent_of_their_mean_size": 0.0}}}]}